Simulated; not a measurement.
{"property": "local vibrational modes of a defect", "host": "zinc-blende InP", "formula": "InP", "defect": "C on a site of P paired with Se on a site of P", "symbol": "C_P–Se_P", "charge": "0", "space_group_of_the_host": "F-43m", "series": ["Local modes of C on a site of P paired with another defect, in zinc-blende InP", "Local modes of C_P–Se_P in zinc-blende InP, by charge", "Local modes of C_P–Se_P(0) across hosts"], "method": "Every value is calculated by DFT, and not measured, in the plane-wave PAW program VASP 6.6.1, and is in the meta-GGA r²SCAN unless it's under another method's name. The cell has 64 sites, on the lattice of r²SCAN in our DFT code, with a shifted 2×2×2 k-mesh, a cutoff of 500 eV and the PAW files C_GW_new, In_d, P_GW and Se_GW. Each run began with a rough one in PBEsol. The form and spin that it starts from were the lowest at this charge in HSE06, in a search of many sites, shapes and spins in our DFT code, on an earlier build, in which this charge is stable for some Fermi levels. That leaves out states whose carrier spreads into the host's bands. Such a search misses a lower form in about 4% of cases. r²SCAN relaxed that start, and moved the light atom (C#1) by ±0.02 Å along three axes. The other force constants began as the perfect supercell's in r²SCAN, with guessed springs for new bonds. Those that a local mode needs were then calculated, by further moves along it, until at least 95% of it lay along calculated moves. That analysis is by our own code. To compare methods, r²SCAN, the screened hybrid HSE06 and the GGAs PBEsol and RPBE were each set to relax the defect in a cell of 64 sites with one k-point, and to move it there along the highest of those modes, up to three (only the highest of a degenerate set), allowing for a small change in their shape. All keep that one lattice. Each method's own would change its values. There is no dispersion term, spin–orbit coupling, temperature or zero-point expansion of the lattice.", "lab_check": "For modes of heavier atoms, r²SCAN passed a check against 45 measured lines in semiconductors, with none in an oxide. It found no mode for one. Its harmonic values of the rest were 2.0% off on average and 9% at worst, and its changes between defects in one host were 8% off, with the right sign in 269 of the 270 that were over 3%. HSE06 was about 2% off, and PBEsol and RPBE 3 to 4% too low. Over both H and heavier atoms, 45 isotope shifts were 4.6% off. Most of the measured lines were read in abstracts, reviews and tables, and no mode in a gap of the host's bands was among them.", "known_error": "No larger cell was tried in this host. In silicon, a cell of this size with this k-mesh mostly gave wavenumbers up to 3% lower than one of 216 sites, and another structure for H beside Pt or Ag. Harder PAW files at 950 eV changed 115 defects' modes by 0.5% on average and 7% at most. Moving every atom changed three defects' by at most 0.2%. A mode near a band's edge can count as local in one cell and not in another, and one can be missed if it's weakly localised, above all in a gap, or if it lies mostly on a displaced neighbour. Under 1,000 cm⁻¹ HSE06's values, which come from its forces, are now and then rough. ", "definitions": "A local mode here lies outside the perfect crystal's phonon bands (over 1% above their top, or in a gap and 2.5% clear of them), and has at least 30% of its kinetic energy on the light atoms and their neighbours. The defect's other atoms may have modes of their own, which are given apart, and only where they were calculated and lie over 2% above the bands. The point group is that of the atoms within about 3 Å of the defect, to 0.05 Å. Modes that it makes degenerate are given as one, at their mean, since the cell's shape and its k-points can split them, and can lower the point group too. Wavenumbers are harmonic unless they're called anharmonic, and are for each element's commonest isotope. Whether a mode shows in infrared absorption or Raman scattering isn't calculated. A light atom's force constants and own wavenumbers are with every other atom held, along its three principal axes, and aren't lines of a spectrum. Its quartiles are those of the wavenumbers among which its kinetic energy along that axis is shared once all atoms move. Inside the host's bands these are rough, since they rest mostly on the perfect crystal's force constants, and are no sharp lines. A small v is a vacancy.", "structure_in_r²SCAN": {"shape": "One C lies on a 4-fold site of P, with 4 In at 2.20 to 2.24 Å. One Se lies on a 4-fold site of P, with 4 In at 2.72 to 2.81 Å. Those two atoms are 4.16 Å apart.", "point_group": "Cs", "atoms_Å": {"C#1": "0.000 0.000 0.000", "In#2": "1.393 -1.208 1.207", "In#3": "-1.278 -1.300 -1.284", "In#4": "-1.278 1.284 1.300", "In#5": "1.292 1.295 -1.295", "Se#6": "0.016 -2.942 2.942"}, "largest_force_left_eV/Å": 0.005}, "electrons_in_r²SCAN": {"net_spin_μB": 0, "least_gap_within_one_spin_at_the_k_point_eV": 1.94, "energies_of_other_net_spins_above_it_unrelaxed_with_64_sites_and_one_k_point_eV": {"2 μB": 1.9}}, "top_of_the_host's_phonon_bands_in_r²SCAN": "341 cm⁻¹, from the force constants of a perfect cell of 216 sites. Those lack the long-range field of the longest longitudinal optical waves, which may lie higher, or in a gap. Without that field a gap among the optical bands can also close, and a mode in it then isn't listed.", "local_modes": [{"r²SCAN_wavenumber_cm⁻¹": 549, "degeneracy": 1, "lies": "61% above the host's phonon bands", "motion": "It mainly stretches In#2–C#1.", "shares_of_its_kinetic_energy": {"C#1": 0.95, "In#2": 0.03}, "moves_for_a_longest_of_1": {"C#1": "-0.89 0.33 -0.32", "In#2": "0.04 -0.03 0.03"}, "changes_of_bonds_with_those_moves": {"C#1–In#2": 0.97, "C#1–In#4": -0.54, "C#1–In#3": -0.53, "C#1–In#5": 0.15}, "direction_of_C#1's_move": "27° from a ⟨100⟩ direction", "isotopes_in_r²SCAN": [{"change": "¹³C in place of ¹²C at C#1", "wavenumber_cm⁻¹": 528, "shift_cm⁻¹": -20.5}], "by_method_with_64_sites_and_one_k_point_cm⁻¹": {"r²SCAN": 548, "HSE06": 556, "PBEsol": 529, "RPBE": 536}, "methods'_range_as_%_of_their_mean": 5.0}, {"r²SCAN_wavenumber_cm⁻¹": 531, "degeneracy": 1, "lies": "56% above the host's phonon bands", "shares_of_its_kinetic_energy": {"C#1": 0.95, "In#3": 0.02}, "moves_for_a_longest_of_1": {"C#1": "0.01 0.71 0.70"}, "changes_of_bonds_with_those_moves": {"C#1–In#4": -0.86, "C#1–In#3": 0.87}, "direction_of_C#1's_move": "1° from a ⟨110⟩ direction", "isotopes_in_r²SCAN": [{"change": "¹³C in place of ¹²C at C#1", "wavenumber_cm⁻¹": 511, "shift_cm⁻¹": -19.9}], "by_method_with_64_sites_and_one_k_point_cm⁻¹": {"r²SCAN": 538, "HSE06": 546, "PBEsol": 524, "RPBE": 532}, "methods'_range_as_%_of_their_mean": 4.0}, {"r²SCAN_wavenumber_cm⁻¹": 511, "degeneracy": 1, "lies": "50% above the host's phonon bands", "motion": "It mainly stretches In#5–C#1.", "shares_of_its_kinetic_energy": {"C#1": 0.95, "In#5": 0.03}, "moves_for_a_longest_of_1": {"C#1": "-0.46 -0.62 0.64", "In#5": "0.03 0.03 -0.03"}, "changes_of_bonds_with_those_moves": {"C#1–In#2": -0.43, "C#1–In#4": -0.29, "C#1–In#3": -0.27, "C#1–In#5": 1.05}, "direction_of_C#1's_move": "8° from a ⟨111⟩ direction", "isotopes_in_r²SCAN": [{"change": "¹³C in place of ¹²C at C#1", "wavenumber_cm⁻¹": 492, "shift_cm⁻¹": -19.1}], "by_method_with_64_sites_and_one_k_point_cm⁻¹": {"r²SCAN": 517, "HSE06": 519, "PBEsol": 499, "RPBE": 505}, "methods'_range_as_%_of_their_mean": 3.9}], "light_atoms_in_r²SCAN": [{"atom": "C#1", "neighbours_Å": {"In#2": 2.204, "In#4": 2.23, "In#3": 2.23, "In#5": 2.241}, "principal_axes": [{"axis": "-0.90 0.32 -0.31", "force_constant_eV/Å²": 12.7, "own_wavenumber_cm⁻¹": 536, "quartiles_cm⁻¹": [550, 550, 550]}, {"axis": "0.01 0.71 0.70", "force_constant_eV/Å²": 11.9, "own_wavenumber_cm⁻¹": 519, "quartiles_cm⁻¹": [530, 530, 530]}, {"axis": "0.45 0.63 -0.64", "force_constant_eV/Å²": 11.0, "own_wavenumber_cm⁻¹": 499, "quartiles_cm⁻¹": [510, 510, 510]}]}], "bonds_by_method_with_64_sites_and_one_k_point_Å": {"mean from C#1 to In#2, In#4, In#3 and In#5": {"r²SCAN": 2.226, "HSE06": 2.223, "PBEsol": 2.222, "RPBE": 2.227}}, "host_crystal": {"primitive_cell_Å": ["2.9534 -2.9534 0.0000", "-2.9534 0.0000 -2.9533", "2.9534 2.9534 0.0000"], "supercell_matrices": {"64 sites": [[-2, -4, -2], [-2, 0, 2], [-2, 0, -2]]}}, "run_times": ["r²SCAN relaxation, force constants and local modes, in VASP, in the small cell, on a 2×2×2 k-mesh (64 atoms): 3,059 s on 32 vCPUs (Intel Xeon).", "r²SCAN relaxation and displacements, in VASP, in the small cell (64 atoms): 1,171 s on 16 vCPUs (Intel Xeon).", "HSE06 relaxation and displacements, in VASP, in the small cell (64 atoms): 2,482 s on 32 vCPUs (Intel Xeon).", "PBEsol relaxation and displacements, in VASP, in the small cell (64 atoms): 550 s on 16 vCPUs (Intel Xeon).", "RPBE relaxation and displacements, in VASP, in the small cell (64 atoms): 632 s on 16 vCPUs (Intel Xeon).", "r²SCAN single point at another spin, in VASP, in the small cell (64 atoms): 295 s on 16 vCPUs (AMD EPYC)."]}